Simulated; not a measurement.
{"formula": "La3IrSb", "space_group": "Pnma", "property": "orbital make-up of the electronic states", "method": {"name": "r²SCAN+rVV10, with Löwdin's projections of the states", "program": "our DFT code", "known_error": "In our tests on 61 crystals, our DFT code and VASP agreed within 0.05 eV on a centre and 1 point on a share nine times in ten, but another choice of orbitals often changes a share by 10 to 60% of itself, and typically moves a centre by 0.1 eV, or by 0.3 for an early metal's d and 0.7 for a metal's p."}, "notes": ["Our DFT code projects the states on free atoms' orbitals, made orthogonal by Löwdin's method, and our own script averages over energy, so counts and shares are approximate.", "A shell's centre is the mean energy of the middle 80% of its filled states, over all its element's atoms, and its marks are the means around their 10% and 90% points. Its count includes its share of the bonds, so a formally empty shell has one too.", "Energies are from the Fermi level, and states are counted down to −12 eV, or −17 for La 5d, Sb 5s and Sb 5p. A shell may have gaps between its marks, so its centre is a mean and needn't be a level. Weight in a distant band can pull a mark far out, and the centre too.", "Densities of states are of both spins, and are converged to about 5%, except beside narrow peaks and in dips. Those at the Fermi level are averaged over about 0.1 eV, so beside a steep edge they take in its tail.", "The rest of the states lies in shells that aren't named, such as most elements' outer s, or in no orbital, as between the atoms. Most metals' empty p shells aren't projected on, so their neighbours' counts and shares take in part of that weight.", "The d shell of La is wide enough to take in part of the neighbours' states, so its weight in the filled states and at the Fermi level can be too high.", "The f shell of La is empty in the free atom, so its count is mixed in from other states, and its weight in the filled states and at the Fermi level depends much on the projection.", "These states are calculated without spin–orbit coupling, which would split Ir 5d and Sb 5p."], "caution": "The crystal's structure or ground state is in some doubt; see the notes after the results.", "structure": {"cell": {"a": 8.486, "b": 4.68, "c": 15.293}, "sites": [["La", "4c", 0.0319, 0.25, 0.1], ["La", "4c", 0.1403, 0.25, 0.5069], ["La", "4c", 0.3097, 0.25, 0.7838], ["Ir", "4c", 0.1791, 0.25, 0.938], ["Sb", "4c", 0.4133, 0.25, 0.1786]], "relaxed_in": "r²SCAN+rVV10", "starting_structure": "a guess, made by putting other elements into another crystal's structure, and relaxing or resizing it with learned potentials"}, "values": {"filled_shells": {"La 5d": {"electrons_per_atom": 2.2, "centre_eV": -2.26, "lower_mark_eV": -4.5, "upper_mark_eV": -0.3}, "La 4f": {"electrons_per_atom": 0.2, "centre_eV": -2.16, "lower_mark_eV": -3.4, "upper_mark_eV": -0.3}, "Ir 5d": {"electrons_per_atom": 7.9, "centre_eV": -2.91, "lower_mark_eV": -3.5, "upper_mark_eV": -2.2}, "Sb 5s": {"electrons_per_atom": 1.5, "centre_eV": -9.31, "lower_mark_eV": -9.5, "upper_mark_eV": -8.9}, "Sb 5p": {"electrons_per_atom": 3.7, "centre_eV": -2.52, "lower_mark_eV": -3.6, "upper_mark_eV": -1.7}}, "states_at_the_fermi_level_per_eV_per_atom": 0.81, "mean_states_per_eV_per_atom_in_ranges_from_the_fermi_level": {"−1.5 to 0 eV": 0.4, "−0.3 to 0 eV": 0.7, "0 to 0.3 eV": 0.76, "0 to 1.5 eV": 1.03}, "shares_at_the_fermi_level_percent": {"La 5d": 71, "La 4f": 7, "Ir 5d": 3, "Sb 5p": 3, "the rest": 14}, "states_at_the_fermi_level_per_eV_per_atom_of_its_element": {"La 5d": 0.97, "La 4f": 0.098, "Ir 5d": 0.14, "Sb 5s": 0.012, "Sb 5p": 0.14}}, "ground_state": {"method": "r²SCAN+rVV10", "program": "our DFT code", "energy_above_hull_meV_per_atom": 0, "magnetic_order": "none"}, "notes_on_the_results": {"notes": ["Within 1.5 eV of the Fermi level the density of states, per eV and atom and averaged over about 0.1 eV, is highest (1.59) at +1.30 eV. Unaveraged, it is under 0.002, as in a gap or a very light band, from about −1.49 to −1.29 eV.", "The remaining notes are on the crystal's structure and ground state.", "Learned potentials relaxed some other structures of this formula and put them higher, and DFT didn't calculate them, so one may still be lower."]}, "run_times": {"this_property": ["Our DFT code, r²SCAN+rVV10 single point with density of states (20 atoms, 120 k-points, 560-point k-mesh for the density of states): 3.5 min on 16 vCPUs (Intel Xeon)."]}}